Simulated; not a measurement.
{"material": "Pm-3n V₃Si(110) on Fm-3m K₂S(111)", "family": "metals on semiconductors and insulators", "design": {"substrate": "K2S", "film": "V3Si", "fit": 1}, "method": "One abrupt interface between two stoichiometric slabs in vacuum, at 0 K, with the film strained to the substrate. Indices are on the axes of each space group's standard setting. Each crystal was relaxed beforehand in r²SCAN+rVV10 in VASP. The learned potential PET-MAD ranked its faces and endings, and with D3 chose the arrangement, and but for magnetic metals and some other magnets set the film's thinning and inner displacements and each slab's far face, which DFT holds as they are. r²SCAN+rVV10 in our DFT code (PAW, 480 eV, dipole correction) relaxed up to 6 Å on each side of the interface, and the same atoms of each slab alone, for up to three pairs of endings. The values are those of the pair with the highest work of separation less the cost of its two cuts, which is the potential's less what the bare slabs gain in DFT. Band edges are those of the unstrained bulk crystals in HSE06, plus any spin–orbit shift from r²SCAN in VASP, lined up by the atoms' potentials in each slab's middle, and followed to the interface along any field there.", "check_against_measurements": {"summary": "The barriers were compared with published measurements on 249 pairs, whatever face was measured and with a pair's two barriers related by its measured gap, and were 0.45 eV off for electrons and 0.53 for holes (root mean square), with the largest misses on wide gaps. Their differences between two substrates under one metal beat predicting none, though for electrons only narrowly without the gaps of over 5 eV, but those between two metals on one substrate didn't: they were 0.44 eV off against 0.38, though 70% of those measured at 0.2 eV or more had the right sign. The works were compared with those of 62 pairs, mostly from liquid drops on ceramics or glass and then raised by 28% (the median by which the solid metals' calculated surface energies exceed their liquids' measured surface tensions), and were 0.76 J/m² too high on average, most of all on nitrides, SiC and diamond, and their differences were worse than predicting none (1.04 against 0.54 J/m²). The dipole is unchecked. Where two metals' barriers were calculated to differ by 0.65 eV or more, the measured difference was typically a third of that, so a ranking of metals is the calculation's, and may not hold in real contacts. The 25 electron barriers that were calculated at 0.6 eV or less, with 1.5 eV or more for holes, were 0.5 eV too low on average. About a fifth of the library was added after this comparison: most of its magnets, ordered alloys and semimetals, every crystal of over 24 atoms, and those with Pr, Nd or a noble gas. Eleven electron barriers with those metals, seven of them Cr's, were then 0.77 eV off, or 0.43 without Cr on BN, which was 2.2 eV too low. Three more were stopped unfinished.", "properties": {"electron barrier": {"bar": "missed, with an error in a change of substrate of 0.63 eV, against a bar of 0.40 and 1.31 for predicting no change", "least_change_taken_as_resolved": "0.65 eV"}, "hole barrier": {"bar": "missed, with an error in a change of substrate of 0.80 eV, against a bar of 0.40 and 1.71 for predicting no change", "least_change_taken_as_resolved": "0.8 eV"}}, "failed": {"a barrier's change between two metals on one substrate": "an error of 0.44 eV, against a bar of 0.40 and 0.38 for predicting no change", "work of separation": "an error in a change of 1.04 J/m², against a bar of 0.45 and 0.54 for predicting no change"}}, "known_limit": "Against measurements of liquid metals on crystals with a gap, this method's works of separation did worse than predicting no change. They are those of ideal, clean faces, and can be many times the measured ones, above all on diamond, SiC and nitrides. Our DFT code often warns that a k-mesh, which is shifted off Γ, lacks the crystal's symmetry. For 107 bulk crystals with that warning, the HSE06 gaps were within 0.1 eV of VASP's. Its effect on the slabs is untested.", "warnings": ["V₃Si is taken to have no magnetic order, and so has no spin here, whether or not r²SCAN would give it a moment.", "Nothing tests how far the two crystals would react in time, or whether this interface could be grown. Other faces, endings or oxygen contents can give very different values."], "caution": "Some of these results are doubtful; see the notes after them.", "substrate": {"formula": "K2S", "space_group": "Fm-3m", "lattice_lengths_A": [7.365, 7.365, 7.365], "face": "(111)", "cells_in_the_ending": 1, "outer_planes_before_relaxing": "K, S at 1.1 Å, K at 2.1 Å", "on_the_relaxed_bare_face": "each element's outermost atom lies at a depth of 0.0 Å for K and 1.0 Å for S", "hse06_gap_eV": 3.36, "r2scan_rvv10_gap_without_spin_orbit_coupling_eV": 2.68, "spin_orbit_coupling_included": false, "bare_ionisation_energy_eV": 3.84, "bare_electron_affinity_eV": 0.49}, "film": {"formula": "V3Si", "space_group": "Pm-3n", "lattice_lengths_A": [4.673, 4.673, 4.673], "face": "(110)", "cells_in_the_ending": 1, "outer_planes_before_relaxing": "V₂, V₂ at 0.8 Å, V₂ at 1.7 Å, Si₂ at 2.5 Å", "on_the_relaxed_bare_face": "each element's outermost atom lies at a depth of 0.0 Å for V and 2.4 Å for Si", "note": "The lattice lengths are the unstrained crystal's, and the bare levels the strained film's.", "bare_work_function_eV": 3.85}, "fit": "4 cells of V₃Si(110) on 5 of K₂S(111), with [001] along [1-21], in 117.5 Å² and 203 atoms; the film is strained by −1.5% and −3.5% in the plane and +2.2% along its normal", "values": {"electron_barrier_eV": 0.38, "hole_barrier_eV": 2.97, "work_of_separation_J_per_m2": 0.79, "shortest_distance_across_A": 2.43, "interface_dipole_eV": 2.98}, "standard_errors": {}, "definitions": {"electron_barrier_eV": "The substrate's conduction edge less the Fermi level.", "hole_barrier_eV": "The Fermi level less the substrate's valence edge.", "work_of_separation_J_per_m2": "The energy to part the interface into two relaxed slabs, with the film still strained.", "shortest_distance_across_A": "The shortest distance between an atom of the substrate and one of the film.", "interface_dipole_eV": "How far joining raises the film's levels against the substrate's, from where a common vacuum level puts them."}, "search": ["the learned potential PET-MAD, with D3's dispersion, relaxed 30 placings of 3 pairs of endings, and has a work of separation of 0.93 J/m² for this one", "K₂S ends, before relaxing and in one cell of its face, in K, S at 1.1 Å, K at 2.1 Å", "V₃Si ends, before relaxing and in one cell of its face, in V₂, V₂ at 0.8 Å, V₂ at 1.7 Å, Si₂ at 2.5 Å"], "other_endings": ["in the same DFT with V₃Si ending in Si, V₂ at 0.8 Å, V₂ at 1.7 Å, V₂ at 2.5 Å (the cut goes through a plane of Si₂, and leaves it partly filled, with Si), which ranks 0.20 J/m² behind: electron barrier 1.09 eV, hole barrier 2.26 eV, dipole +3.11 eV and work of separation 0.60 J/m², with a bare work function of 4.69 eV for V₃Si and Si–S nearest across (its joined cell's furthest atom, of S, moved 2.82 Å; less sure, for a rearranged joined cell)", "in the same DFT with V₃Si ending in Si₂, V₂ at 0.8 Å, V₂ at 1.7 Å, V₂ at 2.5 Å, which ranks 0.50 J/m² behind: electron barrier 2.74 eV, hole barrier 0.62 eV, dipole +1.66 eV and work of separation 0.32 J/m², with a bare work function of 4.88 eV for V₃Si and Si–K nearest across (its joined cell's furthest atom, of Si, moved 0.30 Å)"], "bonding": "shortest distance across 2.43 Å (V–S, the film's atom first); contacts within 1.17 times their covalent radii and 0.7 Å of both atoms' shortest: V–S 6.8 per nm² at 2.43–2.86 Å, V–K 15.3 per nm² at 3.06–4.03 Å", "structure": {"cell_A": [[0.0, 9.021, 0.0], [-13.02, -4.51, 0.0], [0.0, 0.0, 48.0]], "symbols": "K S K K S K K S K K S K K S K K S K K S K K S K K S K K S K K S K K S K K S K K S K K S K K S K K S K K S K K S K K S K K S K K S K K S K K S K K S K Si Si V V V V V V Si Si V V V V V V Si Si V V V V V V Si Si V V V V V V Si Si V V V V V V Si Si V V V V V V Si Si V V V V V V Si Si V V V V V V Si Si V V V V V V Si Si V V V V V V Si Si V V V V V V Si Si V V V V V V Si Si V V V V V V Si Si V V V V V V Si Si V V V V V V Si Si V V V V V V", "substrate_atoms": 75, "positions_from_the_learned_potential_A": [[-7.81, 1.51, 7.3], [-10.41, 3.01, 8.35], [-13.01, -4.5, 9.43], [-10.42, 3.01, 11.55], [0.0, 9.02, 12.59], [-7.81, 1.5, 13.66], [0.0, 9.02, 15.78], [-7.81, 1.5, 16.85], [-10.42, 3.01, 17.91], [-7.81, 1.5, 20.04], [-10.42, 3.01, 21.1], [-0.03, -0.01, 21.61], [-10.72, 2.92, 24.2], [-10.51, 0.4, 26.5], [-7.43, 1.72, 26.1], [-2.6, 1.51, 7.3], [-5.2, 3.01, 8.35], [-7.8, 4.52, 9.43], [-5.21, 3.01, 11.55], [-7.81, 4.51, 12.59], [-2.6, 1.5, 13.66], [-7.81, 4.51, 15.78], [-2.6, 1.5, 16.85], [-5.21, 3.01, 17.91], [-2.6, 1.5, 20.04], [-5.21, 3.01, 21.1], [-7.83, 4.59, 22.39], [-4.13, 2.37, 24.14], [-4.17, 0.33, 26.59], [-1.56, 1.99, 26.31], [-5.2, 6.02, 7.3], [-7.81, -1.5, 8.35], [-10.41, 0.01, 9.43], [-7.82, -1.51, 11.55], [-10.42, -0.0, 12.59], [-5.21, 6.01, 13.66], [-10.42, -0.0, 15.78], [-5.21, 6.01, 16.85], [-7.81, -1.5, 17.91], [-5.21, 6.01, 20.04], [-7.81, -1.5, 21.1], [-10.28, 0.01, 21.96], [-8.15, -1.62, 25.89], [-8.6, 4.45, 25.81], [-5.61, 5.12, 26.2], [-10.41, -3.0, 7.3], [-13.01, -1.5, 8.35], [-2.59, 4.52, 9.43], [-0.0, 3.01, 11.55], [-2.6, 4.51, 12.59], [-10.42, -3.01, 13.66], [-2.6, 4.51, 15.78], [-10.42, -3.01, 16.85], [-13.02, -1.5, 17.91], [-10.42, -3.01, 20.04], [0.0, 3.01, 21.1], [-2.56, 4.64, 22.1], [-12.72, -1.45, 24.08], [-0.3, 0.06, 24.44], [-11.36, -3.63, 26.41], [-13.02, 1.51, 7.3], [-2.6, 7.52, 8.35], [-5.2, 0.01, 9.43], [-2.61, 7.52, 11.55], [-5.21, -0.0, 12.59], [-0.0, 6.01, 13.66], [-5.21, -0.0, 15.78], [-13.02, 1.5, 16.85], [-2.6, 7.52, 17.91], [-13.02, 1.5, 20.04], [-2.6, 7.52, 21.1], [-5.3, -0.09, 21.89], [-2.86, 7.57, 24.35], [-2.72, 4.64, 25.65], [-0.38, 6.44, 26.12], [-11.77, 0.3, 40.7], [-8.41, -1.95, 40.7], [-5.94, -1.96, 40.1], [-7.72, 0.3, 40.1], [-10.09, -0.82, 39.19], [-10.09, -3.08, 39.19], [-7.57, -1.96, 38.36], [-6.1, 0.3, 38.36], [-8.48, 0.3, 37.53], [-11.7, -1.96, 37.54], [-9.27, -1.95, 36.67], [-10.91, 0.3, 36.68], [-6.83, -0.83, 35.85], [-6.83, 5.94, 35.85], [-10.9, -1.95, 35.05], [-9.27, 0.3, 35.05], [-11.71, 0.3, 34.18], [-8.46, -1.96, 34.18], [-6.03, -1.96, 33.33], [-7.64, 0.3, 33.35], [-10.11, -0.85, 32.53], [-10.08, -3.09, 32.47], [-7.67, -1.99, 31.68], [-6.03, 0.29, 31.74], [-8.48, 0.28, 30.93], [-11.7, -1.94, 30.84], [-9.33, -2.01, 29.78], [-10.84, 0.33, 30.09], [-6.87, -0.82, 29.32], [-6.84, 5.97, 29.27], [-11.21, -1.19, 28.34], [-9.11, 0.3, 28.49], [-5.26, 0.3, 40.7], [-1.9, 7.07, 40.7], [-12.45, 2.55, 40.1], [-1.21, 0.3, 40.1], [-3.58, -0.82, 39.19], [-3.58, 5.94, 39.19], [-1.06, 7.07, 38.36], [-12.61, -4.21, 38.36], [-1.97, 0.3, 37.53], [-5.19, 7.07, 37.54], [-2.76, 7.07, 36.67], [-4.39, 0.3, 36.68], [-0.32, 8.19, 35.85], [-0.32, 5.94, 35.85], [-4.39, 7.07, 35.05], [-2.76, 0.3, 35.05], [-5.2, 0.3, 34.18], [-1.95, 7.06, 34.18], [-12.54, 2.56, 33.34], [-1.12, 0.3, 33.34], [-3.58, -0.84, 32.52], [-3.58, 5.94, 32.49], [-1.15, 7.06, 31.67], [-12.48, -4.19, 31.68], [-1.93, 0.29, 30.9], [-5.19, 7.06, 30.85], [-2.82, 7.03, 29.8], [-4.31, 0.3, 30.07], [-0.24, 8.25, 29.26], [-0.33, 5.97, 29.36], [-4.68, -1.38, 28.32], [-2.6, 0.17, 28.47], [-11.77, 4.81, 40.7], [-8.41, 2.56, 40.7], [-5.94, 2.55, 40.1], [-7.72, 4.81, 40.1], [-10.09, 3.69, 39.19], [-10.09, 1.43, 39.19], [-7.57, 2.56, 38.36], [-6.1, 4.81, 38.36], [-8.48, 4.81, 37.53], [-11.7, 2.56, 37.54], [-9.27, 2.56, 36.67], [-10.91, 4.81, 36.68], [-6.83, 3.68, 35.85], [-6.83, 1.43, 35.85], [-10.9, 2.56, 35.05], [-9.27, 4.81, 35.05], [-11.71, 4.81, 34.18], [-8.46, 2.55, 34.18], [-6.02, 2.56, 33.34], [-7.63, 4.81, 33.32], [-10.06, 3.71, 32.5], [-10.1, 1.44, 32.54], [-7.65, 2.57, 31.7], [-5.98, 4.82, 31.66], [-8.46, 4.8, 30.8], [-11.69, 2.59, 30.88], [-9.31, 2.57, 29.85], [-10.82, 4.82, 29.82], [-6.74, 3.69, 29.28], [-6.84, 1.41, 29.4], [-11.02, 2.14, 28.39], [-8.81, 4.55, 28.24], [-5.26, 4.81, 40.7], [-1.9, 2.56, 40.7], [-12.45, -1.96, 40.1], [-1.21, 4.81, 40.1], [-3.58, 3.69, 39.19], [-3.58, 1.43, 39.19], [-1.06, 2.56, 38.36], [-12.61, 0.3, 38.36], [-1.97, 4.81, 37.53], [-5.19, 2.56, 37.54], [-2.76, 2.56, 36.67], [-4.39, 4.81, 36.68], [-0.32, 3.68, 35.85], [-0.32, 1.43, 35.85], [-4.39, 2.56, 35.05], [-2.76, 4.81, 35.05], [-5.2, 4.81, 34.18], [-1.95, 2.55, 34.18], [-12.54, -1.96, 33.33], [-1.14, 4.81, 33.33], [-3.57, 3.69, 32.5], [-3.57, 1.42, 32.53], [-1.16, 2.56, 31.67], [-12.57, 0.31, 31.73], [-2.01, 4.81, 30.83], [-5.16, 2.56, 30.88], [-2.82, 2.56, 29.82], [-4.34, 4.81, 29.78], [-0.39, 3.68, 29.29], [-0.28, 1.38, 29.33], [-4.63, 2.03, 28.36], [-2.57, 4.75, 28.26]], "relaxed_positions_A": [[-7.81, 1.51, 7.3], [-10.41, 3.01, 8.35], [-13.01, -4.5, 9.43], [-10.42, 3.01, 11.55], [0.0, 9.02, 12.59], [-7.81, 1.5, 13.66], [0.0, 9.02, 15.78], [-7.81, 1.5, 16.85], [-10.42, 3.01, 17.91], [-7.81, 1.5, 20.04], [-10.42, 3.01, 21.1], [-0.03, 0.01, 21.68], [-10.72, 2.99, 24.26], [-10.53, 0.56, 26.64], [-7.36, 1.73, 26.21], [-2.6, 1.51, 7.3], [-5.2, 3.01, 8.35], [-7.8, 4.52, 9.43], [-5.21, 3.01, 11.55], [-7.81, 4.51, 12.59], [-2.6, 1.5, 13.66], [-7.81, 4.51, 15.78], [-2.6, 1.5, 16.85], [-5.21, 3.01, 17.91], [-2.6, 1.5, 20.04], [-5.21, 3.01, 21.1], [-7.82, 4.6, 22.49], [-4.15, 2.37, 24.21], [-4.14, 0.43, 26.74], [-1.58, 2.05, 26.47], [-5.2, 6.02, 7.3], [-7.81, -1.5, 8.35], [-10.41, 0.01, 9.43], [-7.82, -1.51, 11.55], [-10.42, 0.0, 12.59], [-5.21, 6.01, 13.66], [-10.42, 0.0, 15.78], [-5.21, 6.01, 16.85], [-7.81, -1.5, 17.91], [-5.21, 6.01, 20.04], [-7.81, -1.5, 21.1], [-10.27, -0.01, 22.03], [-8.22, -1.61, 26.0], [-8.61, 4.45, 25.96], [-5.56, 5.13, 26.36], [-10.41, -3.0, 7.3], [-13.01, -1.5, 8.35], [-2.59, 4.52, 9.43], [-0.0, 3.01, 11.55], [-2.6, 4.51, 12.59], [-10.42, -3.01, 13.66], [-2.6, 4.51, 15.78], [-10.42, -3.01, 16.85], [-13.02, -1.5, 17.91], [-10.42, -3.01, 20.04], [0.0, 3.01, 21.1], [-2.59, 4.64, 22.2], [-12.82, -1.29, 24.2], [-0.32, 0.18, 24.51], [-11.4, -3.66, 26.6], [-13.02, 1.51, 7.3], [-2.6, 7.52, 8.35], [-5.2, 0.01, 9.43], [-2.61, 7.52, 11.55], [-5.21, 0.0, 12.59], [0.0, 6.01, 13.66], [-5.21, 0.0, 15.78], [-13.02, 1.5, 16.85], [-2.6, 7.52, 17.91], [-13.02, 1.5, 20.04], [-2.6, 7.52, 21.1], [-5.33, -0.07, 21.95], [-2.9, 7.63, 24.43], [-2.66, 4.68, 25.58], [-0.44, 6.61, 26.27], [-11.77, 0.21, 40.9], [-8.4, -2.04, 40.9], [-5.94, -2.04, 40.31], [-7.72, 0.22, 40.31], [-10.08, -0.91, 39.39], [-10.09, -3.17, 39.39], [-7.56, -2.04, 38.56], [-6.1, 0.21, 38.56], [-8.47, 0.21, 37.74], [-11.7, -2.04, 37.74], [-9.27, -2.04, 36.88], [-10.9, 0.21, 36.88], [-6.83, -0.91, 36.06], [-6.83, 5.85, 36.06], [-10.9, -2.04, 35.25], [-9.27, 0.21, 35.25], [-11.71, 0.21, 34.38], [-8.46, -2.04, 34.38], [-6.02, -2.05, 33.51], [-7.64, 0.21, 33.53], [-10.1, -0.95, 32.71], [-10.08, -3.18, 32.65], [-7.65, -2.07, 31.87], [-6.07, 0.21, 31.92], [-8.48, 0.2, 31.1], [-11.69, -2.04, 31.0], [-9.31, -2.13, 29.93], [-10.84, 0.26, 30.25], [-6.96, -0.97, 29.47], [-6.8, 5.86, 29.44], [-11.23, -1.03, 28.44], [-9.14, 0.26, 28.61], [-5.26, 0.21, 40.9], [-1.89, 6.98, 40.9], [-12.45, 2.47, 40.31], [-1.21, 0.22, 40.31], [-3.57, -0.91, 39.39], [-3.58, 5.85, 39.39], [-1.05, 6.98, 38.56], [-12.61, -4.3, 38.56], [-1.96, 0.21, 37.74], [-5.19, 6.98, 37.74], [-2.76, 6.98, 36.88], [-4.39, 0.21, 36.88], [-0.32, 8.11, 36.06], [-0.32, 5.85, 36.06], [-4.39, 6.98, 35.25], [-2.76, 0.21, 35.25], [-5.2, 0.21, 34.38], [-1.95, 6.98, 34.38], [-12.53, 2.47, 33.52], [-1.13, 0.22, 33.52], [-3.58, -0.92, 32.7], [-3.58, 5.85, 32.68], [-1.13, 6.98, 31.88], [-12.53, -4.29, 31.88], [-1.93, 0.19, 31.06], [-5.18, 6.99, 31.02], [-2.8, 6.94, 29.94], [-4.32, 0.24, 30.23], [-0.24, 8.14, 29.46], [-0.32, 5.84, 29.51], [-4.71, -1.21, 28.46], [-2.59, 0.1, 28.6], [-11.77, 4.72, 40.9], [-8.4, 2.47, 40.9], [-5.94, 2.47, 40.31], [-7.72, 4.73, 40.31], [-10.08, 3.6, 39.39], [-10.09, 1.34, 39.39], [-7.56, 2.47, 38.56], [-6.1, 4.72, 38.56], [-8.47, 4.72, 37.74], [-11.7, 2.47, 37.74], [-9.27, 2.47, 36.88], [-10.9, 4.72, 36.88], [-6.83, 3.6, 36.06], [-6.83, 1.34, 36.06], [-10.9, 2.47, 35.25], [-9.27, 4.72, 35.25], [-11.71, 4.72, 34.38], [-8.46, 2.47, 34.38], [-6.02, 2.47, 33.51], [-7.64, 4.73, 33.5], [-10.07, 3.63, 32.68], [-10.09, 1.35, 32.73], [-7.63, 2.48, 31.88], [-6.01, 4.73, 31.86], [-8.45, 4.72, 30.99], [-11.69, 2.5, 31.08], [-9.3, 2.5, 30.05], [-10.84, 4.71, 29.98], [-6.74, 3.63, 29.45], [-6.84, 1.29, 29.49], [-11.01, 2.2, 28.6], [-8.81, 4.48, 28.41], [-5.26, 4.72, 40.9], [-1.89, 2.47, 40.9], [-12.45, -2.04, 40.31], [-1.21, 4.73, 40.31], [-3.57, 3.6, 39.39], [-3.58, 1.34, 39.39], [-1.05, 2.47, 38.56], [-12.61, 0.21, 38.56], [-1.96, 4.72, 37.74], [-5.19, 2.47, 37.74], [-2.76, 2.47, 36.88], [-4.39, 4.72, 36.88], [-0.32, 3.6, 36.06], [-0.32, 1.34, 36.06], [-4.39, 2.47, 35.25], [-2.76, 4.72, 35.25], [-5.2, 4.72, 34.38], [-1.95, 2.47, 34.38], [-12.53, -2.04, 33.5], [-1.12, 4.72, 33.51], [-3.58, 3.6, 32.68], [-3.57, 1.33, 32.71], [-1.13, 2.47, 31.86], [-12.59, 0.22, 31.91], [-2.01, 4.73, 31.02], [-5.17, 2.48, 31.06], [-2.79, 2.48, 29.98], [-4.35, 4.71, 29.95], [-0.41, 3.56, 29.49], [-0.27, 1.26, 29.46], [-4.61, 2.08, 28.57], [-2.52, 4.76, 28.44]], "largest_force_eV_per_A": 0.043}, "notes_on_the_results": {"warnings": ["The joined cell has rearranged, moving an atom of S in K₂S by 1.8 Å, and another search could end elsewhere.", "The crystals have begun to react or mix, and the values include that. These atoms have lost at least half of their shortest bonds to their own crystal, and are bonded to the other: 1 K of K₂S (from S to V)."]}, "run_times": ["structure search with the learned potential PET-MAD and D3 (203 atoms): 789 s on 16 vCPUs (AMD EPYC).", "r²SCAN+rVV10 potentials and edges of a bulk crystal in our DFT code (3 atoms): 11 s on 16 vCPUs (AMD EPYC).", "HSE06 band edges of a bulk crystal in our DFT code (3 atoms): 8 s on 16 vCPUs (AMD EPYC).", "r²SCAN+rVV10 relaxation of a slab in our DFT code, 8 runs (75 to 203 atoms): 76 to 4,171 s each on 16 vCPUs (Intel Xeon).", "r²SCAN+rVV10 single point of a slab in our DFT code, 3 runs (203 atoms): 360 to 922 s each on 60 vCPUs (AMD EPYC, Intel Xeon).", "r²SCAN+rVV10 single point of a slab in our DFT code, 4 runs (75 to 128 atoms): 130 to 364 s each on 16 vCPUs (Intel Xeon)."]}